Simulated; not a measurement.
{"formula": "Ca5Ta4O15", "space_group": "P-3c1", "property": "band gap", "method": {"name": "HSE06, without phonons or spin–orbit coupling, but for the values that name the coupling", "program": "dft"}, "notes": ["HSE06's band edges were sought on its k-mesh, at points where the ground state's bands lie at or near their edges, and where its own levels pointed to a narrower gap. So a place that symmetry doesn't fix is usually taken from those bands, and is only rough.", "The change that spin–orbit coupling makes to the gap is from HSE06 made self-consistent with it.", "Coordinates of k are in the reciprocal axes of the conventional cell."], "caution": "The crystal's structure or ground state is in some doubt; see the notes after the results.", "values": {"band_gap_eV": 5.26, "gap_type": "indirect", "valence_top_at": "near k = (0, 0.44, 0.39)", "conduction_bottom_at": "Γ", "least_direct_gap_eV": 5.32, "least_direct_gap_at": "Γ", "band_gap_with_spin_orbit_eV": 5.19, "least_direct_gap_with_spin_orbit_eV": 5.24}, "structure": {"cell": {"a": 5.506, "c": 22.698}, "sites": [["Ca", "2a", 0, 0, 0.25], ["Ca", "4d", "1/3", "2/3", 0.0194], ["Ca", "4d", "1/3", "2/3", 0.3671], ["Ta", "4c", 0, 0, 0.0927], ["Ta", "4d", "1/3", "2/3", 0.198], ["O", "6f", 0.4251, 0, 0.25], ["O", "12g", 0.0657, 0.3339, 0.444], ["O", "12g", 0.0823, 0.3248, 0.6549]], "relaxed_in": "r²SCAN", "starting_structure": "a guess, made by putting other elements into another crystal's structure, and relaxing or resizing it with learned potentials"}, "ground_state": {"method": "r²SCAN", "program": "dft", "energy_above_hull_meV_per_atom": 3, "band_gap_eV": 4.22, "band_gap_with_spin_orbit_eV": 4.14, "magnetic_order": "none"}, "notes_on_the_results": {"notes": ["The remaining notes are on the crystal's structure and ground state.", "Learned potentials relaxed some other structures of this formula and put them higher, and DFT didn't calculate them, so one may still be lower."], "on_the_method": {"known_error": "In our tests on 35 oxides of early transition metals to which it gave over 4 eV, HSE06's gap was always wider than the measured one, mostly an edge of absorption, by 1.0 eV on average."}}, "run_times": {"this_property": ["HSE06 single point with band energies (48 atoms, 16 k-points, bands at 6 k-points): 60 s on 32 vCPUs (AMD EPYC).", "HSE06 single point with band energies (48 atoms, 9 k-points, bands at 1 k-point): 35 s on 16 vCPUs (AMD EPYC).", "HSE06+SOC single point with band energies (48 atoms, 9 k-points, bands at 1 k-point): 9.1 min on 8 vCPUs (AMD EPYC).", "Together these used 1.9 vCPU-hours."]}}